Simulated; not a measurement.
{"series": "On bare bixbyite In₂O₃(111), one In atom takes 3 Cl and then one PEt₃ after another", "what_changes": "their number", "about": "These values are gathered from the members' own records, and the series may have further members that aren't given here. A pair of members is compared in the methods that have both. The methods disagree on it if two put it in opposite orders, each by more than any stated margin, and it's otherwise too close to tell if one is within that margin. Signs are counted likewise. A percentage is null where the mean size is within the margin. Agreement between methods doesn't show that they're right.", "quantities": [{"quantity": "the energy to take up the last ligand, in eV", "methods_and_checks": ["A model of a step in thermal atomic layer etching. Materials and reagents are varied systematically, so this pair needn't be a known or workable etch. Each value is the energy of its equation's right side less the left, so a large positive one is a very unfavourable step. What isn't in square brackets is a gas. Each gas is the one written molecule, though some would condense or form dimers, as those of Al and Ga do strongly. Plane-wave PAW DFT, with no zero-point terms. Learned potentials proposed the structures, r²SCAN+rVV10 converged them, and any other method is a single point on those. RPBE has no dispersion term, so can put a state that dispersion binds, as it does a large adsorbed molecule, far too high. This sort of step hasn't been checked against measurements on surfaces. With two or more ligands on the atom, one search alone can miss a far lower form. "], "members": [{"member": "1", "note": "[In with 3 Cl, 3 H] + PEt₃ → [In with 3 Cl and 1 PEt₃, 3 H]. With 3 Cl, 3 of the surface's own O have changed site. That state's energy includes this, on which the methods can differ much. With 3 Cl, a ligand is mainly bonded to a neighbouring In atom. With 3 Cl and 1 PEt₃, 1 Cl lies under the surface, and no way there was calculated. So that state's energy isn't that of binding on top. With 3 Cl and 1 PEt₃, 2 of the surface's own O have changed site. That state's energy includes this, on which the methods can differ much. PEt₃ is triethylphosphine. By a learned potential, the surface with 3 Cl and 1 PEt₃ on its In atom and 3 H on its O atoms is metastable by about 1.3 eV.", "r²SCAN+rVV10": -1.41, "HSE06-D3(BJ)": -1.59, "rev-vdW-DF2": -1.37, "RPBE": -0.49, "ωB97M-V": -1.51}, {"member": "2", "note": "[In with 3 Cl and 1 PEt₃, 3 H] + PEt₃ → [In with 3 Cl and 2 PEt₃, 3 H]. With 3 Cl and 1 PEt₃, 1 Cl lies under the surface, and no way there was calculated. So that state's energy isn't that of binding on top. With 3 Cl and 1 PEt₃, 2 of the surface's own O have changed site. That state's energy includes this, on which the methods can differ much. With 3 Cl and 2 PEt₃, the In atom has moved 5.4 Å from its site, and is already partly removed. PEt₃ is triethylphosphine. By a learned potential, the surface with 3 Cl and 1 PEt₃ on its In atom and 3 H on its O atoms is metastable by about 1.3 eV. Its own record lists a doubt.", "r²SCAN+rVV10": -0.46, "HSE06-D3(BJ)": -0.58, "rev-vdW-DF2": -0.46, "RPBE": 0.47, "ωB97M-V": -0.33}], "agreement": {"margin": 0.03, "all methods but RPBE": {"on_each_member's_sign": {"agree": 2, "disagree": 0}, "on_each_pair's_order": {"agree": 1, "disagree": 0}}, "all methods": {"on_each_member's_sign": {"agree": 1, "disagree": 1}, "on_each_pair's_order": {"agree": 1, "disagree": 0}}, "HSE06-D3(BJ) against r²SCAN+rVV10": {"on_each_member's_sign": {"agree": 2, "disagree": 0}, "on_each_pair's_order": {"agree": 1, "disagree": 0}, "mean_difference": -0.15, "mean_absolute_difference_as_percent_of_the_mean_size": 16.0, "mean_absolute_difference_in_changes_between_members_as_percent_of_their_mean_size": 6.3}, "rev-vdW-DF2 against r²SCAN+rVV10": {"on_each_member's_sign": {"agree": 2, "disagree": 0}, "on_each_pair's_order": {"agree": 1, "disagree": 0}, "mean_difference": 0.02, "mean_absolute_difference_as_percent_of_the_mean_size": 2.1, "mean_absolute_difference_in_changes_between_members_as_percent_of_their_mean_size": 4.2}, "ωB97M-V against r²SCAN+rVV10": {"on_each_member's_sign": {"agree": 2, "disagree": 0}, "on_each_pair's_order": {"agree": 1, "disagree": 0}, "mean_difference": 0.015, "mean_absolute_difference_as_percent_of_the_mean_size": 12.3, "mean_absolute_difference_in_changes_between_members_as_percent_of_their_mean_size": 24.2}, "RPBE against r²SCAN+rVV10": {"on_each_member's_sign": {"agree": 1, "disagree": 1}, "on_each_pair's_order": {"agree": 1, "disagree": 0}, "mean_difference": 0.925, "mean_absolute_difference_as_percent_of_the_mean_size": 98.9, "mean_absolute_difference_in_changes_between_members_as_percent_of_their_mean_size": 1.1}}}, {"quantity": "the energy for the atom to leave with its ligands, in eV", "methods_and_checks": ["A model of a step in thermal atomic layer etching. Materials and reagents are varied systematically, so this pair needn't be a known or workable etch. Each value is the energy of its equation's right side less the left, so a large positive one is a very unfavourable step. What isn't in square brackets is a gas. Each gas is the one written molecule, though some would condense or form dimers, as those of Al and Ga do strongly. Plane-wave PAW DFT, with no zero-point terms. Learned potentials proposed the structures, r²SCAN+rVV10 converged them, and any other method is a single point on those. RPBE has no dispersion term, so can put a state that dispersion binds, as it does a large adsorbed molecule, far too high. This sort of step hasn't been checked against measurements on surfaces. With two or more ligands on the atom, one search alone can miss a far lower form. "], "members": [{"member": "1", "note": "[In with 3 Cl and 1 PEt₃, 3 H] → [vacancy, 3 H] + InCl₃(PEt₃). With 3 Cl and 1 PEt₃, 1 Cl lies under the surface, and no way there was calculated. So that state's energy isn't that of binding on top. With 3 Cl and 1 PEt₃, 2 of the surface's own O have changed site. That state's energy includes this, on which the methods can differ much. By a learned potential, the surface with 3 Cl and 1 PEt₃ on its In atom and 3 H on its O atoms is metastable by about 1.3 eV.", "r²SCAN+rVV10": 3.6, "HSE06-D3(BJ)": 3.56, "rev-vdW-DF2": 2.86, "RPBE": 0.48, "ωB97M-V": 3.78}, {"member": "2", "note": "[In with 3 Cl and 2 PEt₃, 3 H] → [vacancy, 3 H] + InCl₃(PEt₃)₂. With 3 Cl and 2 PEt₃, the In atom has moved 5.4 Å from its site, and is already partly removed. By a learned potential, the surface with 3 Cl and 2 PEt₃ on its In atom and 3 H on its O atoms is metastable by about 0.7 eV. Its own record lists a doubt.", "r²SCAN+rVV10": 3.03, "HSE06-D3(BJ)": 3.11, "rev-vdW-DF2": 2.42, "RPBE": -0.26, "ωB97M-V": 3.14}], "agreement": {"margin": 0.03, "all methods but RPBE": {"on_each_member's_sign": {"agree": 2, "disagree": 0}, "on_each_pair's_order": {"agree": 1, "disagree": 0}}, "all methods": {"on_each_member's_sign": {"agree": 1, "disagree": 1}, "on_each_pair's_order": {"agree": 1, "disagree": 0}}, "HSE06-D3(BJ) against r²SCAN+rVV10": {"on_each_member's_sign": {"agree": 2, "disagree": 0}, "on_each_pair's_order": {"agree": 1, "disagree": 0}, "mean_difference": 0.02, "mean_absolute_difference_as_percent_of_the_mean_size": 1.8, "mean_absolute_difference_in_changes_between_members_as_percent_of_their_mean_size": 21.1}, "rev-vdW-DF2 against r²SCAN+rVV10": {"on_each_member's_sign": {"agree": 2, "disagree": 0}, "on_each_pair's_order": {"agree": 1, "disagree": 0}, "mean_difference": -0.675, "mean_absolute_difference_as_percent_of_the_mean_size": 20.4, "mean_absolute_difference_in_changes_between_members_as_percent_of_their_mean_size": 22.8}, "ωB97M-V against r²SCAN+rVV10": {"on_each_member's_sign": {"agree": 2, "disagree": 0}, "on_each_pair's_order": {"agree": 1, "disagree": 0}, "mean_difference": 0.145, "mean_absolute_difference_as_percent_of_the_mean_size": 4.4, "mean_absolute_difference_in_changes_between_members_as_percent_of_their_mean_size": 12.3}, "RPBE against r²SCAN+rVV10": {"on_each_member's_sign": {"agree": 1, "disagree": 1}, "on_each_pair's_order": {"agree": 1, "disagree": 0}, "mean_difference": -3.21, "mean_absolute_difference_as_percent_of_the_mean_size": 96.7, "mean_absolute_difference_in_changes_between_members_as_percent_of_their_mean_size": 29.8}}}, {"quantity": "the energy of the whole removal from this site, in eV", "methods_and_checks": ["A model of a step in thermal atomic layer etching. Materials and reagents are varied systematically, so this pair needn't be a known or workable etch. Each value is the energy of its equation's right side less the left, so a large positive one is a very unfavourable step. What isn't in square brackets is a gas. Each gas is the one written molecule, though some would condense or form dimers, as those of Al and Ga do strongly. Plane-wave PAW DFT, with no zero-point terms. Learned potentials proposed the structures, r²SCAN+rVV10 converged them, and any other method is a single point on those. RPBE has no dispersion term, so can put a state that dispersion binds, as it does a large adsorbed molecule, far too high. This sort of step hasn't been checked against measurements on surfaces. With two or more ligands on the atom, one search alone can miss a far lower form. "], "members": [{"member": "1", "note": "[surface] + 3 HCl + PEt₃ → [vacancy, 3 H] + InCl₃(PEt₃).", "r²SCAN+rVV10": -3.06, "HSE06-D3(BJ)": -3.22, "rev-vdW-DF2": -2.82, "RPBE": -2.68, "ωB97M-V": -3.0}, {"member": "2", "note": "[surface] + 3 HCl + 2 PEt₃ → [vacancy, 3 H] + InCl₃(PEt₃)₂. Its own record lists a doubt.", "r²SCAN+rVV10": -4.09, "HSE06-D3(BJ)": -4.25, "rev-vdW-DF2": -3.72, "RPBE": -2.95, "ωB97M-V": -3.97}], "agreement": {"margin": 0.03, "all methods but RPBE": {"on_each_member's_sign": {"agree": 2, "disagree": 0}, "on_each_pair's_order": {"agree": 1, "disagree": 0}}, "all methods": {"on_each_member's_sign": {"agree": 2, "disagree": 0}, "on_each_pair's_order": {"agree": 1, "disagree": 0}}, "HSE06-D3(BJ) against r²SCAN+rVV10": {"on_each_member's_sign": {"agree": 2, "disagree": 0}, "on_each_pair's_order": {"agree": 1, "disagree": 0}, "mean_difference": -0.16, "mean_absolute_difference_as_percent_of_the_mean_size": 4.5, "mean_absolute_difference_in_changes_between_members_as_percent_of_their_mean_size": 0.0}, "rev-vdW-DF2 against r²SCAN+rVV10": {"on_each_member's_sign": {"agree": 2, "disagree": 0}, "on_each_pair's_order": {"agree": 1, "disagree": 0}, "mean_difference": 0.305, "mean_absolute_difference_as_percent_of_the_mean_size": 8.5, "mean_absolute_difference_in_changes_between_members_as_percent_of_their_mean_size": 12.6}, "ωB97M-V against r²SCAN+rVV10": {"on_each_member's_sign": {"agree": 2, "disagree": 0}, "on_each_pair's_order": {"agree": 1, "disagree": 0}, "mean_difference": 0.09, "mean_absolute_difference_as_percent_of_the_mean_size": 2.5, "mean_absolute_difference_in_changes_between_members_as_percent_of_their_mean_size": 5.8}, "RPBE against r²SCAN+rVV10": {"on_each_member's_sign": {"agree": 2, "disagree": 0}, "on_each_pair's_order": {"agree": 1, "disagree": 0}, "mean_difference": 0.76, "mean_absolute_difference_as_percent_of_the_mean_size": 21.3, "mean_absolute_difference_in_changes_between_members_as_percent_of_their_mean_size": 73.8}}}, {"quantity": "the energy of the whole removal from the bulk crystal, in eV", "methods_and_checks": ["A model of a step in thermal atomic layer etching. Materials and reagents are varied systematically, so this pair needn't be a known or workable etch. Each value is the energy of its equation's right side less the left, so a large positive one is a very unfavourable step. What isn't in square brackets is a gas. Each gas is the one written molecule, though some would condense or form dimers, as those of Al and Ga do strongly. Plane-wave PAW DFT, with no zero-point terms. Learned potentials proposed the structures, r²SCAN+rVV10 converged them, and any other method is a single point on those. RPBE has no dispersion term, so can put a state that dispersion binds, as it does a large adsorbed molecule, far too high. This sort of step hasn't been checked against measurements on surfaces. With two or more ligands on the atom, one search alone can miss a far lower form. "], "members": [{"member": "1", "note": "[In's share of the crystal] + 3 HCl + PEt₃ → InCl₃(PEt₃) + 1.5 H₂O.", "r²SCAN+rVV10": -1.82, "HSE06-D3(BJ)": -2.07, "rev-vdW-DF2": -1.9, "RPBE": -2.37, "ωB97M-V": -1.82}, {"member": "2", "note": "[In's share of the crystal] + 3 HCl + 2 PEt₃ → InCl₃(PEt₃)₂ + 1.5 H₂O. Its own record lists a doubt.", "r²SCAN+rVV10": -2.86, "HSE06-D3(BJ)": -3.1, "rev-vdW-DF2": -2.8, "RPBE": -2.64, "ωB97M-V": -2.79}], "agreement": {"margin": 0.03, "all methods but RPBE": {"on_each_member's_sign": {"agree": 2, "disagree": 0}, "on_each_pair's_order": {"agree": 1, "disagree": 0}}, "all methods": {"on_each_member's_sign": {"agree": 2, "disagree": 0}, "on_each_pair's_order": {"agree": 1, "disagree": 0}}, "HSE06-D3(BJ) against r²SCAN+rVV10": {"on_each_member's_sign": {"agree": 2, "disagree": 0}, "on_each_pair's_order": {"agree": 1, "disagree": 0}, "mean_difference": -0.245, "mean_absolute_difference_as_percent_of_the_mean_size": 10.5, "mean_absolute_difference_in_changes_between_members_as_percent_of_their_mean_size": 1.0}, "rev-vdW-DF2 against r²SCAN+rVV10": {"on_each_member's_sign": {"agree": 2, "disagree": 0}, "on_each_pair's_order": {"agree": 1, "disagree": 0}, "mean_difference": -0.01, "mean_absolute_difference_as_percent_of_the_mean_size": 3.0, "mean_absolute_difference_in_changes_between_members_as_percent_of_their_mean_size": 13.5}, "ωB97M-V against r²SCAN+rVV10": {"on_each_member's_sign": {"agree": 2, "disagree": 0}, "on_each_pair's_order": {"agree": 1, "disagree": 0}, "mean_difference": 0.035, "mean_absolute_difference_as_percent_of_the_mean_size": 1.5, "mean_absolute_difference_in_changes_between_members_as_percent_of_their_mean_size": 6.7}, "RPBE against r²SCAN+rVV10": {"on_each_member's_sign": {"agree": 2, "disagree": 0}, "on_each_pair's_order": {"agree": 1, "disagree": 0}, "mean_difference": -0.165, "mean_absolute_difference_as_percent_of_the_mean_size": 16.5, "mean_absolute_difference_in_changes_between_members_as_percent_of_their_mean_size": 74.0}}}]}